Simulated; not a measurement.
{"property": "binding of a point defect to a dislocation", "host": "Ir", "host_structure": "fcc", "dislocation": "1/2⟨110⟩ 60° dislocation", "burgers_vector": "1/2⟨110⟩, 2.71 Å long", "line": "⟨110⟩", "glide_plane": "{111}", "defect": "Ir vacancy", "series": ["Substitutes for Ir, and its vacancy, at the 1/2⟨110⟩ 60° dislocation in Ir, by defect", "Ir vacancy at the dislocations of Ir, by dislocation", "A vacancy at the 1/2⟨110⟩ 60° dislocation in fcc elements, by host"], "definition": "The defect's energy in the perfect crystal less that at its best place found at the core, each over the same cell without it, so that a positive value means attraction. The defect is defined by the atoms added and removed, and may take any shape.", "cell": "A periodic cell of 630 atoms, 8.1 Å long along the line, has two straight dislocations of opposite sign. Each lies 24 Å from the nearest other, and the cell was strained to cancel its mean normal stresses across the line, which leaves shear stresses of up to 2.5 GPa. Like dislocations repeat every 41 Å on a glide plane, which makes a split or spread core narrower than a lone one. One dislocation takes the defect.", "method": "Plane-wave PAW DFT in our DFT code, at 0 K, with no vibrations or spin–orbit coupling. Every run has a cutoff of 330 eV (the middle of its fade, and below the program's default for many elements), with our DFT code's larger frozen core for Ir, and Gaussian smearing of 0.25 eV. PBEsol relaxed the structures, at its own lattice. The values in r²SCAN and RPBE are single points on those, scaled to each one's own volume. Each supercell's energy follows our DFT code's search for lower electronic states, magnetic ones included. The reference is a perfect supercell of 243 atoms with the same length along the line. Forces are under 0.02 eV/Å, with the atoms over 11 Å across the line from the defect held, on a 1×1×2 k-mesh that is shifted by a quarter step. Half-shifted meshes of 2×2×8 and 3×3×8 in the two cells, run from the same moments with no new search, change PBEsol's binding by +0.03 eV, which is added to each method's value. They also decide between places within 0.08 eV.", "search": "At the core the learned potential PET-MAD made 42 relaxations, from unlike sites and from random leaps. DFT relaxed 3 structures: the lowest of those and some sites picked for their strain or bonding. The perfect crystal was searched likewise, with 1 in DFT.", "known_errors": "This kind of calculation narrowly missed its check against measurements. r²SCAN gave 9 of 13 bindings within a factor of 1.5 (median error 18%), while H in Al, N in Fe, O in Ta and Ag in Al were 36 to 70% too weak. Differences between like cases had 13 of 16 signs right, but a median error of 53%, where 50% was allowed. That covers only the hosts Al, Fe, Ni, Cu, Ag, Ta and W. In a test with embedded-atom potentials, this cell bound a vacancy 15% more strongly in Al and 26% more strongly in Cu than a cell over twice as wide. In 5 DFT repeats, a line at least half as long again changed the binding by 0.015 eV (3%) on average. In 11 random cases, a search twice as wide and from another seed changed none by over 0.03 eV (3%). On nine bindings in Al, Cu, Mo and W, eight of them in smaller cells, r²SCAN in VASP differed by 0.012 eV (2%) on average, and by at most 0.035 eV (9%). On 27 in Al, Nb and Ta it differed by 0.029 eV (4%) on average, and most for Fe, whose moments differed too: by 0.12 eV (14%) in Ta, and by 0.23 eV in Nb, where our DFT code found no binding. In 58 tests of r²SCAN, PBEsol and RPBE on small cells, these settings gave forces within 0.5% of those at 600 eV with the default cores.", "binding_energy_eV": {"PBEsol": 1.01, "r²SCAN": 0.96, "RPBE": 0.88}, "agreement": "All find attraction. They span 0.13 eV, or 14% of their mean size.", "by_place": {"about": "PBEsol's binding at each unlike place that it relaxed, on the relaxations' mesh, plus the finer meshes' change of the best place's binding. So the other rows can be 0.1 eV off.", "columns": ["x from the core's middle (Å)", "y", "the clean site's volume (% over the crystal's)", "nearest atoms", "binding (eV)"], "rows": [[-3.5, -1.0, -2.1, "11 Ir at 2.45–2.76 Å from the defect's middle", 1.01], [-1.3, -1.0, -1.8, "11 Ir at 2.44–2.75 Å from the defect's middle", 0.99], [0.3, -12.1, -0.2, "12 Ir at 2.65–2.69 Å from the defect's middle", 0.12, "between the dislocations"]]}, "structures_in_PBEsol": {"about": "Of the main states. Atoms are given in Å from the middle of the defect, with z along the line, and at the core y normal to {111}. The crystal's nearest neighbours are 2.71 Å apart.", "clean_core": {"atoms_unlike_the_crystal's_by_common_neighbour_analysis_in_2.71_ang_of_line": {"hcp": 7, "other": 3}}, "at_the_core": {"ang_from_the_core's_middle": 3.6, "side": "the extra half-plane's (compressed)", "clean_site's_Voronoi_volume_percent_over_the_crystal's": -2.1, "nearest_atoms": "11 Ir at 2.45–2.76 Å from the defect's middle", "ang_off_its_site": 0.0, "host_atoms_that_moved_over_0.3_bonds": 0, "moment_added_to_the_cell_muB": 0.0, "atoms": ["Ir -2.08 0.10 -1.28", "Ir 2.10 0.05 1.28", "Ir 0.01 2.15 -1.22", "Ir 2.09 0.06 -1.31", "Ir -2.12 0.07 1.34", "Ir 0.71 -2.19 1.23", "Ir -1.51 -2.17 -0.07", "Ir 0.17 2.23 1.43", "Ir 0.72 -2.20 -1.43", "Ir -0.01 -0.03 2.74", "Ir 0.01 -0.06 -2.76", "Ir -2.43 2.34 0.10", "Ir 2.68 2.28 0.11", "Ir 2.96 -2.19 -0.14", "Ir -1.52 -2.17 2.64", "Ir -1.53 -2.18 -2.76"]}, "in_the_perfect_crystal": {"nearest_atoms": "12 Ir at 2.66–2.68 Å from the defect's middle", "ang_off_its_site": 0.0, "host_atoms_that_moved_over_0.3_bonds": 0, "moment_added_to_the_cell_muB": 0.0, "atoms": ["Ir 0.77 -2.17 -1.33", "Ir -0.77 2.18 1.33", "Ir -2.31 0.00 -1.33", "Ir 2.31 0.00 1.33", "Ir -0.77 2.18 -1.33", "Ir 2.31 0.00 -1.33", "Ir 0.77 -2.18 1.33", "Ir -2.31 0.00 1.33", "Ir -1.55 -2.18 0.00", "Ir 1.55 2.19 0.00", "Ir 0.00 0.00 -2.68", "Ir 0.00 0.00 2.68", "Ir 3.11 -2.20 0.00", "Ir -1.55 -2.19 -2.69", "Ir -3.11 2.20 0.00", "Ir 1.55 2.19 2.70", "Ir 1.55 2.19 -2.70", "Ir -1.55 -2.19 2.70"]}}, "run_times": ["PBEsol relaxation of the host alone in the dipole's cell, with a search for lower electronic states, in our DFT code (630 atoms): 256 s on one H200.", "a search of a defect's sites and shapes, with the learned potential PET-MAD, 2 runs (243 to 630 atoms): 69 to 217 s each on 16 vCPUs (Intel Xeon).", "PBEsol relaxation of the defect in the dipole's cell, with a search for lower electronic states, in our DFT code, 3 runs (629 atoms): 211 to 239 s each on one H100.", "PBEsol single point of the host alone in the dipole's cell, on a finer mesh, in our DFT code, 2 runs (630 atoms): 245 to 369 s each on one H200.", "PBEsol single point of the defect in the dipole's cell, on a finer mesh, in our DFT code, which lacked memory, which ended unfinished, 2 runs: 692 to 2,637 s each on 32 vCPUs (AMD EPYC, Intel Xeon).", "PBEsol single point of the defect in the dipole's cell, on a finer mesh, in our DFT code, 2 runs (629 atoms): 241 to 328 s each on one H100.", "r²SCAN single point of the defect in the dipole's cell, with a search for lower electronic states, in our DFT code (629 atoms): 295 s on one H100.", "r²SCAN single point of the host alone in the dipole's cell, with a search for lower electronic states, in our DFT code (630 atoms): 294 s on one H200.", "RPBE single point of the defect in the dipole's cell, with a search for lower electronic states, in our DFT code (629 atoms): 173 s on one H100.", "RPBE single point of the host alone in the dipole's cell, with a search for lower electronic states, in our DFT code (630 atoms): 198 s on one H200.", "PBEsol relaxation of the host alone in the perfect supercell, with a search for lower electronic states, in our DFT code (243 atoms): 751 s on 16 vCPUs (AMD EPYC).", "PBEsol relaxation of the defect in the perfect supercell, with a search for lower electronic states, in our DFT code (242 atoms): 745 s on 16 vCPUs (AMD EPYC).", "PBEsol single point of the host alone in the perfect supercell, on a finer mesh, in our DFT code (243 atoms): 41 s on one H200.", "PBEsol single point of the defect in the perfect supercell, on a finer mesh, in our DFT code (242 atoms): 44 s on one H200.", "r²SCAN single point of the defect in the perfect supercell, with a search for lower electronic states, in our DFT code (242 atoms): 1,234 s on 16 vCPUs (AMD EPYC).", "r²SCAN single point of the host alone in the perfect supercell, with a search for lower electronic states, in our DFT code (243 atoms): 1,219 s on 16 vCPUs (AMD EPYC).", "RPBE single point of the defect in the perfect supercell, with a search for lower electronic states, in our DFT code (242 atoms): 803 s on 16 vCPUs (AMD EPYC).", "RPBE single point of the host alone in the perfect supercell, with a search for lower electronic states, in our DFT code (243 atoms): 890 s on 16 vCPUs (AMD EPYC)."]}